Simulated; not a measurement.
{"series": "Adsorption of chlorinating gases on Si(111), with one Cl on each top Si atom", "what_changes": "the gas", "about": "These values are gathered from the members' own records, and the series may have further members that aren't given here. A pair of members is compared in the methods that have both. The methods disagree on it if two put it in opposite orders, each by more than any stated margin, and it's otherwise too close to tell if one is within that margin. Signs are counted likewise. A percentage is null where the mean size is within the margin. Agreement between methods doesn't show that they're right.", "quantities": [{"quantity": "adsorption energy, in eV", "methods_and_checks": ["Plane-wave PAW DFT, with one adsorbate in a periodic slab's cell. A learned potential proposed the poses, r²SCAN+rVV10 relaxed the best, and the other functionals took its lowest structure, which they relaxed again on metals and left as it was elsewhere, so another form may be lower in them. Each value is for the lowest structure found in which the adsorbate stays whole, counted from the clean slab and the free adsorbate, and is negative for binding. A member that reacted in every start, or in effect in its lowest structure, is missing. Reactions weren't searched for and no barrier was calculated, so a member with no remark on a lower product may be only metastable too. Members can also differ in their cell, as each one's coverage shows, and unlike surfaces in their slab's thickness and in how fully they're ended."], "members": [{"member": "HCl", "note": "0.9 per nm²; no bond to the surface; its class is unchecked against measurements", "r²SCAN+rVV10": -0.15, "rev-vdW-DF2": -0.14, "RPBE-D3": -0.15, "HSE06-D3": -0.16, "ωB97M-V": -0.15}, {"member": "Cl2", "note": "0.9 per nm²; no bond to the surface; its class is unchecked against measurements", "r²SCAN+rVV10": -0.17, "rev-vdW-DF2": -0.15, "RPBE-D3": -0.14, "HSE06-D3": -0.19, "ωB97M-V": -0.18}, {"member": "BCl3", "note": "0.9 per nm²; no bond to the surface; its class is unchecked against measurements", "r²SCAN+rVV10": -0.28, "rev-vdW-DF2": -0.26, "RPBE-D3": -0.24, "HSE06-D3": -0.32, "ωB97M-V": -0.32}], "agreement": {"margin": 0.05, "all methods": {"on_each_member's_sign": {"agree": 3, "disagree": 0}, "on_each_pair's_order": {"agree": 2, "disagree": 0, "too_close_to_tell": 1}}, "rev-vdW-DF2 against r²SCAN+rVV10": {"on_each_member's_sign": {"agree": 3, "disagree": 0}, "on_each_pair's_order": {"agree": 2, "disagree": 0, "too_close_to_tell": 1}, "mean_difference": 0.0167, "mean_absolute_difference_as_percent_of_the_mean_size": 8.3, "mean_absolute_difference_in_changes_between_members_as_percent_of_their_mean_size": 7.7}, "RPBE-D3 against r²SCAN+rVV10": {"on_each_member's_sign": {"agree": 3, "disagree": 0}, "on_each_pair's_order": {"agree": 2, "disagree": 0, "too_close_to_tell": 1}, "mean_difference": 0.0233, "mean_absolute_difference_as_percent_of_the_mean_size": 11.7, "mean_absolute_difference_in_changes_between_members_as_percent_of_their_mean_size": 30.8}, "HSE06-D3 against r²SCAN+rVV10": {"on_each_member's_sign": {"agree": 3, "disagree": 0}, "on_each_pair's_order": {"agree": 2, "disagree": 0, "too_close_to_tell": 1}, "mean_difference": -0.0233, "mean_absolute_difference_as_percent_of_the_mean_size": 11.7, "mean_absolute_difference_in_changes_between_members_as_percent_of_their_mean_size": 23.1}, "ωB97M-V against r²SCAN+rVV10": {"on_each_member's_sign": {"agree": 3, "disagree": 0}, "on_each_pair's_order": {"agree": 2, "disagree": 0, "too_close_to_tell": 1}, "mean_difference": -0.0167, "mean_absolute_difference_as_percent_of_the_mean_size": 8.3, "mean_absolute_difference_in_changes_between_members_as_percent_of_their_mean_size": 30.8}}}]}